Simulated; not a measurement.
{"material": "P-6m2 WC(10-11) on Pmn2₁ Cu₂ZnSiS₄(010)", "family": "metals on semiconductors and insulators", "design": {"substrate": "Cu2ZnSiS4", "film": "WC", "fit": 1}, "method": "One abrupt interface between two stoichiometric slabs in vacuum, at 0 K, with the film strained to the substrate. Indices are on the axes of each space group's standard setting. Each crystal was relaxed beforehand in r²SCAN+rVV10 in VASP. The learned potential PET-MAD ranked its faces and endings, and with D3 chose the arrangement, and but for magnetic metals and some other magnets set the film's thinning and inner displacements and each slab's far face, which DFT holds as they are. r²SCAN+rVV10 in our DFT code (PAW, 480 eV, dipole correction) relaxed up to 6 Å on each side of the interface, and the same atoms of each slab alone, for up to three pairs of endings. The values are those of the pair with the highest work of separation less the cost of its two cuts, which is the potential's less what the bare slabs gain in DFT. Band edges are those of the unstrained bulk crystals in HSE06, plus any spin–orbit shift from r²SCAN in VASP, lined up by the atoms' potentials in each slab's middle, and followed to the interface along any field there.", "check_against_measurements": {"summary": "The barriers were compared with published measurements on 249 pairs, whatever face was measured and with a pair's two barriers related by its measured gap, and were 0.45 eV off for electrons and 0.53 for holes (root mean square), with the largest misses on wide gaps. Their differences between two substrates under one metal beat predicting none, though for electrons only narrowly without the gaps of over 5 eV, but those between two metals on one substrate didn't: they were 0.44 eV off against 0.38, though 70% of those measured at 0.2 eV or more had the right sign. The works were compared with those of 62 pairs, mostly from liquid drops on ceramics or glass and then raised by 28% (the median by which the solid metals' calculated surface energies exceed their liquids' measured surface tensions), and were 0.76 J/m² too high on average, most of all on nitrides, SiC and diamond, and their differences were worse than predicting none (1.04 against 0.54 J/m²). The dipole is unchecked. Where two metals' barriers were calculated to differ by 0.65 eV or more, the measured difference was typically a third of that, so a ranking of metals is the calculation's, and may not hold in real contacts. The 25 electron barriers that were calculated at 0.6 eV or less, with 1.5 eV or more for holes, were 0.5 eV too low on average. About a fifth of the library was added after this comparison: most of its magnets, ordered alloys and semimetals, every crystal of over 24 atoms, and those with Pr, Nd or a noble gas. Eleven electron barriers with those metals, seven of them Cr's, were then 0.77 eV off, or 0.43 without Cr on BN, which was 2.2 eV too low. Three more were stopped unfinished.", "properties": {"electron barrier": {"bar": "missed, with an error in a change of substrate of 0.63 eV, against a bar of 0.40 and 1.31 for predicting no change", "least_change_taken_as_resolved": "0.65 eV"}, "hole barrier": {"bar": "missed, with an error in a change of substrate of 0.80 eV, against a bar of 0.40 and 1.71 for predicting no change", "least_change_taken_as_resolved": "0.8 eV"}}, "failed": {"a barrier's change between two metals on one substrate": "an error of 0.44 eV, against a bar of 0.40 and 0.38 for predicting no change", "work of separation": "an error in a change of 1.04 J/m², against a bar of 0.45 and 0.54 for predicting no change"}}, "known_limit": "Against measurements of liquid metals on crystals with a gap, this method's works of separation did worse than predicting no change. They are those of ideal, clean faces, and can be many times the measured ones, above all on diamond, SiC and nitrides.", "warnings": ["Nothing tests how far the two crystals would react in time, or whether this interface could be grown. Other faces, endings or oxygen contents can give very different values."], "caution": "Some of these results are doubtful; see the notes after them.", "substrate": {"formula": "Cu2ZnSiS4", "space_group": "Pmn2_1", "lattice_lengths_A": [7.283, 6.384, 6.099], "face": "(010)", "cells_in_the_ending": 1, "outer_planes_before_relaxing": "Cu₂S₂, ZnSiS₂ at 1.1 Å", "on_the_relaxed_bare_face": "each element's outermost atom lies at a depth of 0.0 Å for S, 0.7 Å for Cu, 1.1 Å for Si and 1.2 Å for Zn", "hse06_gap_eV": 2.7, "r2scan_rvv10_gap_without_spin_orbit_coupling_eV": 1.81, "spin_orbit_coupling_included": true, "bare_ionisation_energy_eV": 5.8, "bare_electron_affinity_eV": 3.1}, "film": {"formula": "WC", "space_group": "P-6m2", "lattice_lengths_A": [2.905, 2.905, 2.833], "face": "(10-11)", "cells_in_the_ending": 1, "outer_planes_before_relaxing": "W, C at 0.3 Å, W at 1.9 Å, C at 2.2 Å", "on_the_relaxed_bare_face": "each element's outermost atom lies at a depth of 0.0 Å for W and 0.2 Å for C", "note": "The lattice lengths are the unstrained crystal's, and the bare levels the strained film's.", "bare_work_function_eV": 4.08}, "fit": "4 cells of WC(10-11) on 1 of Cu₂ZnSiS₄(010), with [1-210] along [001], in 44.4 Å² and 104 atoms; the film is strained by +5.0% and −3.9% in the plane and −0.3% along its normal", "values": {"electron_barrier_eV": 1.39, "hole_barrier_eV": 1.31, "work_of_separation_J_per_m2": 1.84, "shortest_distance_across_A": 1.95, "interface_dipole_eV": -0.41}, "standard_errors": {}, "definitions": {"electron_barrier_eV": "The substrate's conduction edge less the Fermi level.", "hole_barrier_eV": "The Fermi level less the substrate's valence edge.", "work_of_separation_J_per_m2": "The energy to part the interface into two relaxed slabs, with the film still strained.", "shortest_distance_across_A": "The shortest distance between an atom of the substrate and one of the film.", "interface_dipole_eV": "How far joining raises the film's levels against the substrate's, from where a common vacuum level puts them."}, "search": ["the learned potential PET-MAD, with D3's dispersion, relaxed 32 placings, and has a work of separation of 1.91 J/m² for this one", "Cu₂ZnSiS₄ ends, before relaxing and in one cell of its face, in Cu₂S₂, ZnSiS₂ at 1.1 Å", "WC ends, before relaxing and in one cell of its face, in W, C at 0.3 Å, W at 1.9 Å, C at 2.2 Å"], "other_endings": [], "bonding": "shortest distance across 1.95 Å (C–Cu, the film's atom first); contacts within 1.17 times their covalent radii and 0.7 Å of both atoms' shortest: C–Cu 2.3 per nm² at 1.95 Å, W–S 6.8 per nm² at 2.49–2.60 Å, W–Cu 6.8 per nm² at 2.54–2.92 Å", "structure": {"cell_A": [[6.099, 0.0, 0.0], [0.0, 7.283, 0.0], [0.0, 0.0, 44.8]], "symbols": "S S Cu Cu S Si Zn S S Zn Si S Cu Cu S S S S Cu Cu S Si Zn S S Zn Si S Cu Cu S S S S Cu Cu S Si Zn S S Zn Si S Cu Cu S S C W C W C W C W C W C W C W C W C W C W C W C W C W C W C W C W C W C W C W C W C W C W C W C W C W C W C W C W", "substrate_atoms": 48, "positions_from_the_learned_potential_A": [[0.71, 1.73, 6.89], [0.71, 5.56, 6.89], [2.79, 1.82, 7.58], [2.79, 5.46, 7.59], [4.01, 7.28, 7.91], [0.08, 0.0, 7.98], [0.13, 3.65, 8.12], [3.85, 3.64, 8.25], [0.76, 0.0, 10.03], [3.09, 0.0, 10.07], [3.1, 3.64, 10.26], [0.96, 3.64, 10.3], [6.09, 1.79, 11.21], [6.09, 5.5, 11.21], [3.83, 1.9, 11.27], [3.83, 5.39, 11.27], [0.77, 1.73, 13.37], [0.77, 5.55, 13.37], [3.03, 1.84, 13.42], [3.03, 5.44, 13.42], [4.0, 0.0, 14.36], [0.05, 0.0, 14.42], [0.04, 3.64, 14.54], [3.8, 3.64, 14.59], [0.75, 0.0, 16.43], [3.09, 0.0, 16.48], [3.09, 3.64, 16.6], [0.95, 3.64, 16.66], [6.08, 1.8, 17.6], [6.08, 5.48, 17.6], [3.82, 1.91, 17.65], [3.82, 5.37, 17.65], [0.79, 1.74, 19.75], [0.77, 5.52, 19.72], [3.07, 1.9, 19.83], [3.04, 5.45, 19.79], [4.03, 0.01, 20.73], [0.07, 7.27, 20.74], [0.08, 3.65, 20.96], [3.83, 3.71, 21.07], [0.89, 6.95, 22.66], [3.18, 7.28, 22.86], [3.08, 3.55, 23.06], [0.99, 3.19, 23.06], [0.39, 7.24, 24.72], [0.36, 4.64, 24.56], [4.04, 1.87, 23.98], [3.49, 5.38, 24.32], [0.41, 5.0, 37.91], [1.93, 3.53, 37.62], [0.41, 2.98, 36.05], [0.41, 5.07, 35.75], [1.93, 4.55, 34.17], [0.41, 3.02, 33.85], [1.93, 2.5, 32.29], [1.93, 4.61, 31.97], [0.41, 4.09, 30.4], [1.94, 2.55, 30.1], [1.94, 5.68, 28.51], [0.41, 4.15, 28.2], [1.95, 3.61, 26.67], [3.44, 2.06, 26.36], [4.98, 1.35, 37.91], [0.41, 7.18, 37.62], [4.98, 6.62, 36.05], [4.98, 1.43, 35.75], [0.41, 0.91, 34.17], [4.98, 6.66, 33.85], [0.41, 6.15, 32.29], [0.41, 0.97, 31.97], [4.98, 0.45, 30.4], [0.41, 6.2, 30.08], [0.41, 2.04, 28.5], [4.98, 0.5, 28.18], [0.4, 7.28, 26.64], [1.97, 5.69, 26.33], [3.46, 5.0, 37.91], [4.98, 3.53, 37.62], [3.46, 2.98, 36.05], [3.46, 5.07, 35.75], [4.98, 4.55, 34.17], [3.46, 3.02, 33.85], [4.98, 2.5, 32.29], [4.98, 4.61, 31.97], [3.46, 4.09, 30.41], [4.98, 2.55, 30.09], [4.98, 5.68, 28.52], [3.46, 4.12, 28.2], [4.98, 3.59, 26.67], [0.43, 2.14, 26.37], [1.93, 1.35, 37.91], [3.46, 7.18, 37.62], [1.93, 6.62, 36.05], [1.93, 1.43, 35.75], [3.46, 0.91, 34.17], [1.93, 6.66, 33.85], [3.46, 6.15, 32.29], [3.46, 0.97, 31.97], [1.93, 0.45, 30.4], [3.46, 6.19, 30.08], [3.46, 2.03, 28.55], [1.94, 0.5, 28.18], [3.46, 7.28, 26.65], [4.96, 5.69, 26.34]], "relaxed_positions_A": [[0.71, 1.73, 6.89], [0.71, 5.56, 6.89], [2.79, 1.82, 7.58], [2.79, 5.46, 7.59], [4.01, 7.28, 7.91], [0.08, 0.0, 7.98], [0.13, 3.65, 8.12], [3.85, 3.64, 8.25], [0.76, 0.0, 10.03], [3.09, 0.0, 10.07], [3.1, 3.64, 10.26], [0.96, 3.64, 10.3], [6.09, 1.79, 11.21], [6.09, 5.5, 11.21], [3.83, 1.9, 11.27], [3.83, 5.39, 11.27], [0.77, 1.73, 13.37], [0.77, 5.55, 13.37], [3.03, 1.84, 13.42], [3.03, 5.44, 13.42], [4.0, 0.0, 14.36], [0.05, 0.0, 14.42], [0.04, 3.64, 14.54], [3.8, 3.64, 14.59], [0.75, 0.0, 16.43], [3.09, 0.0, 16.48], [3.09, 3.64, 16.6], [0.95, 3.64, 16.66], [6.08, 1.8, 17.6], [6.08, 5.48, 17.6], [3.82, 1.91, 17.65], [3.82, 5.37, 17.65], [0.78, 1.78, 19.74], [0.76, 5.57, 19.71], [3.06, 1.92, 19.83], [3.03, 5.51, 19.79], [4.02, 0.05, 20.75], [0.06, 7.32, 20.76], [0.05, 3.71, 20.96], [3.81, 3.75, 21.04], [0.88, 6.95, 22.67], [3.15, 7.34, 22.9], [3.05, 3.61, 23.04], [0.98, 3.21, 23.02], [0.39, 7.18, 24.76], [0.34, 4.43, 24.74], [4.03, 1.94, 23.98], [3.49, 5.42, 24.32], [0.42, 4.97, 37.94], [1.95, 3.51, 37.65], [0.42, 2.95, 36.08], [0.42, 5.05, 35.78], [1.95, 4.53, 34.2], [0.43, 2.99, 33.88], [1.95, 2.48, 32.32], [1.95, 4.58, 32.0], [0.43, 4.06, 30.43], [1.96, 2.52, 30.12], [1.96, 5.64, 28.56], [0.43, 4.11, 28.24], [1.96, 3.54, 26.7], [3.46, 2.01, 26.4], [5.0, 1.33, 37.94], [0.43, 7.15, 37.65], [5.0, 6.59, 36.08], [5.0, 1.41, 35.78], [0.42, 0.89, 34.2], [5.0, 6.63, 33.88], [0.43, 6.12, 32.32], [0.43, 0.94, 32.0], [5.0, 0.42, 30.44], [0.43, 6.17, 30.12], [0.43, 2.01, 28.54], [4.99, 0.46, 28.25], [0.42, 7.22, 26.71], [1.96, 5.69, 26.4], [3.47, 4.97, 37.94], [5.0, 3.51, 37.65], [3.47, 2.95, 36.08], [3.47, 5.05, 35.78], [5.0, 4.53, 34.2], [3.48, 2.99, 33.88], [5.0, 2.48, 32.32], [5.0, 4.58, 32.0], [3.48, 4.06, 30.43], [5.0, 2.52, 30.12], [5.0, 5.64, 28.56], [3.48, 4.09, 28.21], [5.02, 3.54, 26.69], [0.44, 2.05, 26.43], [1.95, 1.33, 37.94], [3.48, 7.15, 37.65], [1.95, 6.59, 36.08], [1.95, 1.41, 35.78], [3.47, 0.89, 34.2], [1.95, 6.63, 33.88], [3.48, 6.12, 32.32], [3.48, 0.94, 32.0], [1.95, 0.42, 30.45], [3.48, 6.16, 30.12], [3.48, 2.0, 28.59], [1.96, 0.45, 28.25], [3.47, 7.24, 26.72], [4.99, 5.69, 26.42]], "largest_force_eV_per_A": 0.069}, "notes_on_the_results": {"warnings": ["The joined cell has rearranged, moving an atom of Cu in Cu₂ZnSiS₄ by 2.1 Å, and another search could end elsewhere.", "The crystals have begun to react or mix, and the values include that. These atoms have lost at least half of their shortest bonds to their own crystal, and are bonded to the other: 1 Cu of Cu₂ZnSiS₄ (from S to C) and 1 Cu of Cu₂ZnSiS₄ (from S to W)."]}, "run_times": ["structure search with the learned potential PET-MAD and D3 (104 atoms): 164 s on 16 vCPUs (AMD EPYC).", "r²SCAN+rVV10 potentials and edges of a bulk crystal in our DFT code (16 atoms): 27 s on 16 vCPUs (AMD EPYC).", "HSE06 band edges of a bulk crystal in our DFT code (16 atoms): 15 s on 16 vCPUs (AMD EPYC).", "r²SCAN+rVV10 relaxation of a slab in our DFT code, 3 runs (48 to 104 atoms): 43 to 268 s each on 16 vCPUs (AMD EPYC).", "r²SCAN+rVV10 single point of a slab in our DFT code, 3 runs (48 to 104 atoms): 44 to 385 s each on 16 vCPUs (AMD EPYC, Intel Xeon)."]}